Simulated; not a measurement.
{"formula": "Sc3VO7", "space_group": "C222_1", "property": "effective masses", "method": {"name": "r²SCAN without spin–orbit coupling or phonons, as the bare bands' conductivity masses, averaged over each edge's carriers at 300 K", "program": "The DFT code and BoltzTraP2 26.3.1", "known_error": "In our tests against HSE06 with spin–orbit coupling, r²SCAN's mean masses were 8% off for the electrons of 12 semiconductors and 13% off for the holes of nine, which were mostly too light."}, "notes": ["A carrier's mass is the harmonic mean over directions.", "The distance to the next band is the least at one k-point, among the states within 0.1 eV of the edge.", "Coordinates of k are in the reciprocal axes of the conventional cell.", "The remaining notes are on the crystal's structure and ground state.", "The gap in r²SCAN is typically 20 to 30% too narrow, by our tests."], "values": {"electron_mass_mₑ": 2.2, "electron_masses_by_direction_mₑ": {"along c": 1.1, "along b": 3.8, "along a": 4.8}, "electron_density_of_states_mass_mₑ": 2.3, "effective_density_of_conduction_states_at_300_K_per_cm3": 8.8e+19, "conduction_bottom_at": "Γ", "distance_to_the_next_conduction_band_eV": 0.12, "hole_mass_mₑ": 1.7, "hole_masses_by_direction_mₑ": {"along a": 1.1, "along b": 2.3, "along c": 2.4}, "hole_density_of_states_mass_mₑ": 1.7, "effective_density_of_valence_states_at_300_K_per_cm3": 5.8e+19, "valence_top_at": "zone-boundary point k = (0, 1, 0)", "distance_to_the_next_valence_band_eV": 0.17}, "structure": {"cell": {"a": 7.125, "b": 9.779, "c": 6.895}, "sites": [["Sc", "4a", 0.0582, 0, 0], ["Sc", "8c", 0.2294, 0.2712, 0.7621], ["V", "4a", 0.5133, 0, 0], ["O", "4b", 0, 0.1265, 0.25], ["O", "4b", 0, 0.5685, 0.25], ["O", "4b", 0, 0.8539, 0.25], ["O", "8c", 0.1711, 0.3713, 0.0558], ["O", "8c", 0.2049, 0.3735, 0.4761]], "relaxed_in": "r²SCAN", "starting_structure": "a guess, made by putting other elements into a known structure and scaling its cell"}, "ground_state": {"method": "r²SCAN", "program": "dft", "energy_above_hull_meV_per_atom": 70, "magnetic_order": "none"}, "run_times": {"this_property": ["r²SCAN single point with band energies, 5 runs (22 atoms, 48 k-points): from 10 s (bands at 48 k-points) to 37 s (bands at 320 k-points) on 16 vCPUs (AMD EPYC), summing to 2.3 min.", "BoltzTraP2, band interpolation and Boltzmann transport (22 atoms, 7 bands, 544 irreducible k-points): 4 s on 4 vCPUs (AMD EPYC).", "Together these used 38 vCPU-minutes."]}}